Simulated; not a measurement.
{"formula": "FrCeAuS3", "space_group": "Cmcm", "property": "relaxed structure and formation energy", "method": {"name": "r²SCAN+rVV10", "program": "dft", "known_error": "On compounds with a large volume per atom in our tests, it missed measured formation enthalpies by 0.06 eV per atom and volumes by 1.7% on average."}, "notes": ["A learned potential took the relaxation's first steps, and DFT finished it. No distortion of lower symmetry was looked for, except any that an order of spins or orbitals brings, so the crystal may be unstable against one.", "The values with spin–orbit coupling rest on a further run, with no atom moved. All the others leave it out.", "The hull is built from a list of measured and predicted phases of these elements, in the same method. Most of those were relaxed by a learned potential and then loosely by DFT, which in a few left the potential's cell as it was.", "A label such as S1 counts that element's sites, in the structure's order.", "Our list of phases has no other structure of this formula, so none was compared.", "Nearly all the compounds of Fr from which the hull is built are copies of like elements' compounds, so a missing competing phase is likelier than usual.", "r²SCAN leaves the 4f electron of trivalent Ce at the Fermi level, which can make an insulator a metal. A partly filled 4f shell has several states in r²SCAN, and a calculation can end in one that is up to 0.1 eV per atom above the lowest.", "Francium has no stable isotope, so this crystal is radioactive.", "With spin–orbit coupling a gap in r²SCAN+rVV10 is usually too narrow, so it needn't be nearer the real one than the gap without."], "caution": "Some of these results are doubtful; see the notes after them.", "values": {"formation_energy_eV_per_atom": -1.477, "energy_above_hull_meV_per_atom": 0, "band_gap_eV": 0.92, "gap_is_direct": true, "least_direct_gap_eV": 0.92, "density_g_per_cm3": 6.51, "volume_Å3_per_atom": 27.92, "magnetic_order": "none", "formation_energy_with_spin_orbit_eV_per_atom": -1.48, "band_gap_with_spin_orbit_eV": 0.75, "least_direct_gap_with_spin_orbit_eV": 0.81, "dimensions_of_bonding": 3, "is_polar": false, "nearest_neighbours_Å": {"Au–S": 2.42, "Ce–S": 2.75, "Fr–S": 3.56}, "neighbours": {"Fr": "8 S (2 at 3.56, 2 at 3.61 and 4 at 3.74 Å)", "Au": "4 S (2 at 2.42 and 2 at 2.61 Å) and 4 Ce at 3.42 Å [AuS₄ tetrahedron, angles 105 to 129°]", "Ce": "6 S (2 at 2.75 and 4 at 2.77 Å) and 4 Au at 3.42 Å [CeS₆ octahedron, angles 84 to 96°]", "S1": "2 Au at 2.61 Å, 2 Ce at 2.75 Å and 2 Fr at 3.56 Å", "S2": "1 Au at 2.42 Å, 2 Ce at 2.77 Å and 3 Fr (1 at 3.61 and 2 at 3.74 Å)"}, "shortest_distances_of_other_pairs_Å": {"Fr–Au": 3.86}, "lowest_mixture_of_other_formulas": [{"formula": "Ce3S5", "space_group": "Pnma", "share_of_atoms": 0.444, "formation_energy_eV_per_atom": -2.321, "structure_is_by_analogy": true}, {"formula": "Fr2Au2S3", "space_group": "C2/c", "share_of_atoms": 0.389, "formation_energy_eV_per_atom": -0.75, "structure_is_by_analogy": true}, {"formula": "FrAuS", "space_group": "Cmcm", "share_of_atoms": 0.167, "formation_energy_eV_per_atom": -0.842, "structure_is_by_analogy": true}], "energy_above_that_mixture_meV_per_atom": -14}, "structure": {"cell": {"a": 4.125, "b": 15.517, "c": 10.467}, "sites": [["Fr", "4c", 0, 0.2591, 0.25], ["Au", "4c", 0, 0.5487, 0.25], ["Ce", "4a", 0, 0, 0], ["S", "4c", 0, 0.9461, 0.25], ["S", "8f", 0, 0.3844, 0.541]], "relaxed_in": "r²SCAN+rVV10", "before_relaxation": {"source": "a guess, made by putting other elements into a structure that a learned potential had relaxed, and scaling its cell", "space_group": "Cmcm", "cell": {"a": 4.207, "b": 15.477, "c": 10.682}, "sites": [["Fr", "4c", 0, 0.2612, 0.25], ["Au", "4c", 0, 0.5416, 0.25], ["Ce", "4a", 0, 0, 0], ["S", "4c", 0, 0.9463, 0.25], ["S", "8f", 0, 0.3865, 0.5409]]}}, "notes_on_the_results": {"notes": ["Through its 4 S, Au shares edges with 4 Ce, and corners with 2 Au (Au–S–Au 105°). Through its 6 S, Ce shares edges with 4 Au and 2 Ce, and corners with 2 Ce (Ce–S–Ce 145°). That count leaves out Fr.", "The formation energy is relative to bcc Fr (a calculated form, as the solid has never been made), fcc Ce, fcc Au and orthorhombic S₈.", "No moments survive from a start with parallel spins.", "The band gap is direct, at the zone-boundary point k = (0, 1, 0). The conduction bands are as low at the zone-boundary point k = (0.5, 0.5, 0), to within 0.01 eV. Here k is in the reciprocal axes of the conventional cell.", "At its size, the gap in r²SCAN+rVV10 is typically 20 to 40% too narrow, by our tests, and can be under half the real one.", "Its Ce comes out tetravalent, with no moment, which is doubtful in a compound without N, O, F or Cl: in our tests Ce was trivalent in all 30 such compounds that had a gap and a measured structure, though most of their formulas ask for that. So the real crystal, if it exists, may have moments on Ce, and then a narrower gap or none, whatever the method's usual error."]}, "run_times": {"relaxation_and_ground_state": ["The learned potential PET-MAD, first guess at the structure, which DFT may not use (12 atoms): 9 s on 4 vCPUs (AMD EPYC).", "r²SCAN+rVV10 single point, 4 runs (12 atoms): from 93 s (48 k-points) to 3.2 min (160 k-points) on 4 vCPUs (Intel Xeon), summing to 10 min.", "r²SCAN+rVV10 relaxation (12 atoms, 81 k-points, 8 steps): 1.9 min on 16 vCPUs (Intel Xeon).", "r²SCAN+rVV10 single point with band energies (12 atoms, 80 k-points, bands at 100 k-points): 47 s on 16 vCPUs (Intel Xeon).", "r²SCAN+rVV10 single point with band energies (12 atoms, 80 k-points, bands at 19 k-points): 2.1 min on 4 vCPUs (Intel Xeon).", "r²SCAN+rVV10+SOC single point with band energies, 2 runs (12 atoms, 48 k-points): 3.2 min (bands at 12 k-points) and 6.4 min (with a search for the band edges over many further k-points) on 16 vCPUs (Intel Xeon).", "Together these used 4.1 vCPU-hours."]}}